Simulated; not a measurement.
{"title": "Ordered monolayers of R–C≡CH (R = 1H,1H,2H,2H-perfluorodecyl) on bare Au(111)", "method": "Plane-wave PAW DFT in VASP 6.6.1, at 0 K with no vibrations. rev-vdW-DF2 relaxed the structures, and r²SCAN+rVV10, optB88-vdW and BEEF-vdW are single points on those. The three vdW-DFs use VASP's recommended PAW datasets at 500 eV, and r²SCAN+rVV10 harder ones at 600 eV. The single points have real-space projectors, a dipole correction and on a metal a finer mesh of k-points than the relaxations. Smearing is Gaussian, of 0.15 eV on a metal and otherwise 0.03, and energies are extrapolated to none. At each density, rigid molecules with extended chains were packed from random starts, the learned potential PET-MAD-S with D3 relaxed and varied the best of those, and DFT relaxed the lowest few. The free molecule is the lowest of up to four conformers, with its chain extended.", "known_errors": "This kind of calculation missed our marks against measured monolayers, each of which was compared at its measured density, or else at the one with the lowest energy per molecule. For 33 layers the change of work function was off by 0.5 to 0.6 eV (69 to 87%, by the functional), mostly too negative, which is about as poor as guessing one value. Only 8 of those were measured from a clean face, and there rev-vdW-DF2 was off by 0.4 eV (56%). The tilts of 22 were off by 23° (109%), mostly too large. The thicknesses of 13 were off by 18%, and the densities of 18 by 19%, both mostly too small. The energies are unchecked. A second, harder search of 55 random layers found a packing over 0.1 eV lower for 3 of them, by up to 0.3 eV (16%). It moved their changes of work function, which depend strongly on the packing, by about 0.14 eV (12%) on average, and by up to 1.6 eV. Finer k-points moved 16 layers' energies by at most 0.02 eV (0.3% on average). The layer is a perfect crystal with at most three molecules in its cell, on a flat face. So small a cell can space the heads unevenly, which overstates a layer's crowding. A real layer has disordered chains, domains and pinholes, and may rebuild the face, as thiolates do on Cu, Ag and Au by binding adatoms. The search started from the stated form of the head, with acidic protons free to move, so another form may be lower. No barrier to forming the layer, or to its falling apart, was calculated. The energies leave out the entropy that a gas loses on binding, and any solvent, so they don't by themselves say which density forms. ", "face": {"name": "bare Au(111)", "made": "The slab was cut from the bulk crystal, with 4 atomic layers. The lowest 2 are held at the bulk's places. It keeps the lattice constants of r²SCAN+rVV10, and was relaxed again in each layer's own cell.", "caveat": "The slab lacks the real face's herringbone reconstruction."}, "molecule": {"formula": "C₁₂H₅F₁₇", "smiles": "C#CCCC(F)(F)C(F)(F)C(F)(F)C(F)(F)C(F)(F)C(F)(F)C(F)(F)C(F)(F)F", "R": "1H,1H,2H,2H-perfluorodecyl"}, "equation": "R–C≡CH → RCC* + ½ H₂", "notation": "* marks what is on the face, and a negative energy is downhill from the clean face and the gas. A tilt is from the face's normal, and the thickness runs from the clean face's highest atom to each molecule's highest, both other than H, and is averaged over the cell's molecules. The change of work function is that of the vacuum level over the face, against that under the slab.", "layers": [{"molecules_per_nm²": 3.43, "area_per_molecule_Å²": 29.1, "molecules_in_the_cell": 1, "k_points": "8×8", "energy_of_the_equation_per_molecule_eV": {"rev-vdW-DF2": -0.57, "r²SCAN+rVV10": -0.89, "optB88-vdW": -1.0, "BEEF-vdW": -0.26}, "energy_per_area_in_rev-vdW-DF2_eV_per_nm²": -1.9, "change_of_work_function_eV": {"rev-vdW-DF2": -0.39, "r²SCAN+rVV10": -0.37, "optB88-vdW": -0.35, "BEEF-vdW": -0.22}, "work_function_of_the_clean_slab_eV": {"rev-vdW-DF2": 5.47, "r²SCAN+rVV10": 5.28, "optB88-vdW": 5.49, "BEEF-vdW": 5.37}, "tilt_of_each_tail_degrees": [37], "thickness_Å": 13.7, "gauche_bonds_within_the_cell's_tails": 0, "each_molecule's_bonds_to_the_face_Å": ["C–Au 2.15, C–Au 2.16, C–Au 2.35"], "packings_relaxed_with_the_potential": 65, "DFT's_other_packings_above_it_eV_per_molecule": [0.06, 0.12]}, {"molecules_per_nm²": 2.75, "area_per_molecule_Å²": 36.4, "molecules_in_the_cell": 1, "k_points": "6×9", "energy_of_the_equation_per_molecule_eV": {"rev-vdW-DF2": -0.53, "r²SCAN+rVV10": -0.83, "optB88-vdW": -0.88, "BEEF-vdW": -0.1}, "energy_per_area_in_rev-vdW-DF2_eV_per_nm²": -1.5, "change_of_work_function_eV": {"rev-vdW-DF2": -0.34, "r²SCAN+rVV10": -0.32, "optB88-vdW": -0.31, "BEEF-vdW": -0.19}, "work_function_of_the_clean_slab_eV": {"rev-vdW-DF2": 5.47, "r²SCAN+rVV10": 5.28, "optB88-vdW": 5.49, "BEEF-vdW": 5.37}, "tilt_of_each_tail_degrees": [49], "thickness_Å": 11.9, "gauche_bonds_within_the_cell's_tails": 0, "each_molecule's_bonds_to_the_face_Å": ["C–Au 2.13, C–Au 2.19, C–Au 2.35, C–Au 2.55"], "packings_relaxed_with_the_potential": 70, "DFT's_other_packings_above_it_eV_per_molecule": [0.04, 0.05]}, {"molecules_per_nm²": 2.29, "area_per_molecule_Å²": 43.7, "molecules_in_the_cell": 1, "k_points": "5×8", "energy_of_the_equation_per_molecule_eV": {"rev-vdW-DF2": -0.52, "r²SCAN+rVV10": -0.86, "optB88-vdW": -0.89, "BEEF-vdW": -0.08}, "energy_per_area_in_rev-vdW-DF2_eV_per_nm²": -1.2, "change_of_work_function_eV": {"rev-vdW-DF2": -0.63, "r²SCAN+rVV10": -0.61, "optB88-vdW": -0.62, "BEEF-vdW": -0.51}, "work_function_of_the_clean_slab_eV": {"rev-vdW-DF2": 5.48, "r²SCAN+rVV10": 5.29, "optB88-vdW": 5.5, "BEEF-vdW": 5.38}, "tilt_of_each_tail_degrees": [58], "thickness_Å": 10.2, "gauche_bonds_within_the_cell's_tails": 0, "each_molecule's_bonds_to_the_face_Å": ["C–Au 2.07, C–Au 2.38, C–Au 2.41"], "packings_relaxed_with_the_potential": 80, "DFT's_other_packings_above_it_eV_per_molecule": [0.02, 0.02]}], "between_the_densities": {"molecules_per_nm²_with_the_lowest_energy_per_molecule": {"rev-vdW-DF2": 3.43, "r²SCAN+rVV10": 3.43, "optB88-vdW": 3.43, "BEEF-vdW": 3.43}, "one_density_is_within_0.05_eV_of_the_lowest_in_every_method": true, "energy_of_each_added_molecule_eV": {"from 2.29 to 2.75 per nm²": {"rev-vdW-DF2": -0.6, "r²SCAN+rVV10": -0.7, "optB88-vdW": -0.8, "BEEF-vdW": -0.2}, "from 2.75 to 3.43 per nm²": {"rev-vdW-DF2": -0.7, "r²SCAN+rVV10": -1.1, "optB88-vdW": -1.5, "BEEF-vdW": -0.9}}, "note": "An added molecule's energy is a small difference between two layers, which magnifies their errors several times."}, "structure_of_one_layer": {"molecules_per_nm²": 3.43, "cell_Å": [[5.799, 0.0, 0.0], [2.899, 5.022, 0.0], [0.0, 0.0, 42.0]], "atoms_Å": ["Au 4.35 4.18 1.00 held", "Au 5.80 3.35 3.37 held", "Au 7.24 2.52 5.73", "Au 2.93 1.66 8.02", "Au 2.90 1.67 1.00 held", "Au 4.35 0.84 3.37 held", "Au 5.77 0.02 5.84", "Au 4.29 4.23 8.11", "Au 7.25 4.18 1.00 held", "Au 2.90 3.35 3.37 held", "Au 4.36 2.52 5.72", "Au 5.82 1.61 8.31", "Au 5.80 1.67 1.00 held", "Au 1.45 0.84 3.37 held", "Au 2.90 -0.01 5.72", "Au 7.31 4.20 8.33", "C 5.83 3.33 9.63", "C 5.10 3.70 10.58", "C 4.30 4.12 11.71", "C 4.71 5.52 12.21", "C 3.88 5.89 13.43", "F 2.56 6.12 13.06", "F 3.87 4.84 14.32", "C 4.39 7.16 14.19", "F 4.16 8.25 13.38", "F 5.74 7.03 14.35", "C 3.74 7.42 15.60", "F 2.39 7.54 15.42", "F 4.00 6.34 16.39", "C 4.27 8.69 16.36", "F 5.61 8.56 16.52", "F 4.01 9.79 15.59", "C 3.62 8.91 17.78", "F 3.86 7.80 18.54", "F 2.27 9.06 17.62", "C 4.17 10.16 18.56", "F 5.51 10.01 18.73", "F 3.94 11.28 17.81", "C 3.52 10.38 19.97", "F 2.18 10.57 19.82", "F 3.74 9.28 20.74", "C 4.08 11.61 20.76", "F 5.39 11.46 21.03", "F 3.90 12.76 20.07", "F 3.40 11.70 21.93", "H 4.42 3.39 12.53", "H 3.23 4.12 11.42", "H 5.77 5.52 12.49", "H 4.55 6.28 11.43"]}, "run_times": ["rev-vdW-DF2 relaxation of a molecule in VASP, with the learned potential PET-MAD-S choosing the steps (34 atoms): 715 s on 32 vCPUs (AMD EPYC).", "single points of a molecule in VASP, in rev-vdW-DF2, optB88-vdW, BEEF-vdW (34 atoms): 3,075 s on 32 vCPUs (AMD EPYC).", "single points of a molecule in VASP, in r²SCAN+rVV10 (34 atoms): 609 s on 32 vCPUs (AMD EPYC).", "single points of a molecule in VASP, in rev-vdW-DF2, optB88-vdW (34 atoms): 1,267 s on 32 vCPUs (AMD EPYC).", "rev-vdW-DF2 relaxation of a molecule in VASP, with the learned potential PET-MAD-S choosing the steps (2 atoms): 160 s on 8 vCPUs (AMD EPYC).", "single points of a molecule in VASP, in rev-vdW-DF2, optB88-vdW, BEEF-vdW (2 atoms): 206 s on 8 vCPUs (AMD EPYC).", "single points of a molecule in VASP, in r²SCAN+rVV10 (2 atoms): 183 s on 8 vCPUs (AMD EPYC).", "search over packings with the learned potential PET-MAD-S and D3, 3 runs (49 to 57 atoms): 196 to 286 s each on 16 vCPUs (AMD EPYC).", "rev-vdW-DF2 relaxation in VASP, with the learned potential PET-MAD-S choosing the steps, 10 runs (16 to 49 atoms): 741 to 6,700 s each on 16 vCPUs (AMD EPYC, Intel Xeon).", "single points in VASP, in rev-vdW-DF2, optB88-vdW, BEEF-vdW, 5 runs (16 to 49 atoms): 1,363 to 2,391 s each on 16 vCPUs (AMD EPYC, Intel Xeon).", "single points in VASP, in r²SCAN+rVV10, 6 runs (16 to 57 atoms): 1,688 to 4,683 s each on 32 vCPUs (AMD EPYC, Intel Xeon).", "single points in VASP, in rev-vdW-DF2, with spin (49 atoms): 1,249 s on 16 vCPUs (AMD EPYC).", "rev-vdW-DF2 relaxation in VASP, with the learned potential PET-MAD-S choosing the steps, 6 runs (53 to 57 atoms): 1,083 to 2,495 s each on 32 vCPUs (AMD EPYC).", "single points in VASP, in rev-vdW-DF2, optB88-vdW, BEEF-vdW, 3 runs (53 to 57 atoms): 1,752 to 2,491 s each on 32 vCPUs (AMD EPYC, Intel Xeon).", "single points in VASP, in rev-vdW-DF2, with spin, 2 runs (53 to 57 atoms): 662 to 1,169 s each on 32 vCPUs (AMD EPYC, Intel Xeon)."]}